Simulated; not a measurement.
{"material": "Fddd SrN₆(001) on Fm-3m MgO(100)", "family": "junctions of semiconductors and insulators", "design": {"substrate": "MgO", "film": "SrN6", "fit": 1}, "method": "One abrupt interface between two stoichiometric slabs in vacuum, at 0 K, with the film strained to the substrate. Indices are on the axes of each space group's standard setting. Each crystal was relaxed beforehand in r²SCAN+rVV10 in VASP. The learned potential PET-MAD ranked its faces and endings, and with D3 chose the arrangement, and but for magnetic metals and some other magnets set the film's thinning and inner displacements and each slab's far face, which DFT holds as they are. r²SCAN+rVV10 in our DFT code (PAW, 480 eV, dipole correction) relaxed up to 6 Å on each side of the interface, and the same atoms of each slab alone, for up to three pairs of endings. The values are those of the pair with the highest work of separation less the cost of its two cuts, which is the potential's less what the bare slabs gain in DFT. Band edges are those of the unstrained bulk crystals in HSE06, plus any spin–orbit shift from r²SCAN in VASP, lined up by the atoms' potentials in each slab's middle, and followed to the interface along any field there.", "check_against_measurements": {"summary": "The valence offsets were compared with published measurements on 103 pairs, whatever face was measured, and the conduction offsets on 40, many of them derived from measured gaps. They were 0.91 and 0.93 eV off (root mean square). Half of the valence offsets were within 0.38 eV, but 19 missed by over 1 eV, and the worst by 3.9 eV. Sorted afterwards, those with a face that is said to be made neutral by a partly filled plane, or with a warning of a field, did no better than predicting no change, and those with a gap of over 6 eV were about 1.2 eV off. The work and the dipole are unchecked. About a fifth of the library was added after this comparison: most of its magnets, ordered alloys and semimetals, every crystal of over 24 atoms, and those with Pr, Nd or a noble gas.", "properties": {"valence offset": {"bar": "missed, with a mean error in a change of 0.92 eV, against a bar of 0.35 and 1.76 for predicting no change", "least_change_taken_as_resolved": "0.95 eV"}, "conduction offset": {"bar": "missed, with a mean error in a change of 0.70 eV, against a bar of 0.35 and 1.42 for predicting no change", "least_change_taken_as_resolved": "0.95 eV"}}}, "known_limit": "Our DFT code often warns that a k-mesh, which is shifted off Γ, lacks the crystal's symmetry. For 107 bulk crystals with that warning, the HSE06 gaps were within 0.1 eV of VASP's. Its effect on the slabs is untested.", "warnings": ["Nothing tests how far the two crystals would react in time, or whether this interface could be grown. Other faces, endings or oxygen contents can give very different values."], "caution": "Some of these results are doubtful; see the notes after them.", "substrate": {"formula": "MgO", "space_group": "Fm-3m", "lattice_lengths_A": [4.185, 4.185, 4.185], "face": "(100)", "cells_in_the_ending": 1, "outer_planes_before_relaxing": "MgO, MgO at 2.1 Å", "on_the_relaxed_bare_face": "each element's outermost atom lies at a depth of 0.0 Å for O and 0.0 Å for Mg", "hse06_gap_eV": 6.69, "r2scan_rvv10_gap_without_spin_orbit_coupling_eV": 5.78, "spin_orbit_coupling_included": false, "bare_ionisation_energy_eV": 6.3, "bare_electron_affinity_eV": -0.39}, "film": {"formula": "SrN6", "space_group": "Fddd", "lattice_lengths_A": [6.105, 11.567, 11.611], "face": "(001)", "cells_in_the_ending": 1, "outer_planes_before_relaxing": "N₃, Sr at 1.5 Å, N₆ at 2.9 Å (the cut goes through a plane of N₆, and leaves it partly filled, with N₃)", "on_the_relaxed_bare_face": "each element's outermost atom lies at a depth of 0.0 Å for N and 1.3 Å for Sr", "note": "The lattice lengths are the unstrained crystal's, and the bare levels the strained film's.", "hse06_gap_eV": 4.91, "r2scan_rvv10_gap_without_spin_orbit_coupling_eV": 4.04, "spin_orbit_coupling_included": true, "bare_ionisation_energy_eV": 7.48, "bare_electron_affinity_eV": 2.56}, "fit": "1 cell of SrN₆(001) on 4 of MgO(100), with [100] along [011], in 35.0 Å² and 121 atoms; the film is strained by +2.3% and −3.1% in the plane and +0.2% along its normal", "values": {"valence_offset_eV": -0.49, "conduction_offset_eV": -2.27, "work_of_separation_J_per_m2": 0.42, "shortest_distance_across_A": 2.33, "interface_dipole_eV": 0.68, "alignment": "staggered (type II), with the lower conduction edge in SrN₆ and the higher valence edge in MgO"}, "standard_errors": {}, "definitions": {"valence_offset_eV": "The film's valence edge less the substrate's.", "conduction_offset_eV": "The film's conduction edge less the substrate's.", "work_of_separation_J_per_m2": "The energy to part the interface into two relaxed slabs, with the film still strained.", "shortest_distance_across_A": "The shortest distance between an atom of the substrate and one of the film.", "interface_dipole_eV": "How far joining raises the film's levels against the substrate's, from where a common vacuum level puts them."}, "search": ["the learned potential PET-MAD, with D3's dispersion, relaxed 32 placings of 2 pairs of endings, and has a work of separation of 0.63 J/m² for this one", "MgO ends, before relaxing and in one cell of its face, in MgO, MgO at 2.1 Å", "SrN₆ ends, before relaxing and in one cell of its face, in N₃, Sr at 1.5 Å, N₆ at 2.9 Å (the cut goes through a plane of N₆, and leaves it partly filled, with N₃)"], "other_endings": ["in the same DFT with SrN₆ ending in another arrangement of the same planes, which ranks 0.06 J/m² behind: valence offset −2.51 eV, conduction offset −4.29 eV, dipole −0.53 eV and work of separation 0.31 J/m², with a bare ionisation energy of 8.28 eV for SrN₆ and N–Mg nearest across (its joined cell's furthest atom, of N, moved 1.30 Å; less sure, for a rearranged joined cell and a slab that may have changed form)"], "bonding": "shortest distance across 2.33 Å (N–Mg, the film's atom first); contacts within 1.17 times their covalent radii and 0.7 Å of both atoms' shortest: N–Mg 5.7 per nm² at 2.33–2.34 Å", "structure": {"cell_A": [[-5.918, 0.0, 0.0], [-2.959, -5.918, 0.0], [0.0, 0.0, 53.76]], "symbols": "Mg O Mg O Mg O Mg O Mg O Mg O Mg O Mg O Mg O Mg O Mg O Mg O Mg O Mg O Mg O Mg O Mg O Mg O Mg O Mg O Mg O Mg O Mg O Mg O Mg O Mg O Mg O Mg O Mg O Mg O Mg O Mg O Mg O Mg O Mg O Mg O N N N Sr N N N N N N Sr N N N N N N Sr N N N N N N Sr N N N N N N Sr N N N N N N Sr N N N N N N Sr N N N", "substrate_atoms": 72, "positions_from_the_learned_potential_A": [[-5.92, -2.96, 7.18], [-4.44, -1.48, 7.17], [-4.44, -1.48, 9.27], [-5.92, -2.96, 9.29], [-2.96, -0.0, 11.37], [-4.44, -1.48, 11.38], [-4.44, -1.48, 13.47], [-5.92, -0.0, 13.47], [-5.92, -2.96, 15.56], [-4.44, -1.48, 15.56], [-4.44, -1.48, 17.65], [-2.96, -2.96, 17.65], [-5.92, -2.96, 19.76], [-4.44, -1.48, 19.72], [-4.45, -1.48, 21.86], [-5.92, -2.97, 21.82], [-5.92, -2.97, 24.02], [-4.42, -1.48, 23.91], [-2.96, -2.96, 7.18], [-1.48, -1.48, 7.17], [-1.48, -1.48, 9.27], [-2.96, -2.96, 9.29], [-0.0, -0.0, 11.37], [-1.48, -1.48, 11.38], [-1.48, -1.48, 13.47], [-2.96, -0.0, 13.47], [-2.96, -2.96, 15.56], [-1.48, -1.48, 15.56], [-1.48, -1.48, 17.65], [-5.92, -2.96, 17.65], [-2.96, -2.96, 19.76], [-1.48, -1.48, 19.72], [-1.46, -1.48, 21.86], [-2.95, -2.96, 21.81], [-2.96, -2.95, 23.89], [-1.49, -1.48, 23.91], [-2.96, -0.0, 7.18], [-4.44, -4.44, 7.17], [-4.44, -4.44, 9.27], [-2.96, -0.0, 9.29], [-2.96, -2.96, 11.37], [-4.44, -4.44, 11.38], [-4.44, -4.44, 13.47], [-5.92, -2.96, 13.47], [-2.96, -0.0, 15.56], [-4.44, -4.44, 15.56], [-4.44, -4.44, 17.65], [-0.0, -0.0, 17.65], [-2.96, -0.0, 19.76], [-4.44, -4.44, 19.72], [-4.44, -4.44, 21.86], [-5.92, -5.92, 21.81], [-2.95, -0.01, 23.89], [-4.43, -4.44, 23.93], [-0.0, -0.0, 7.18], [-7.4, -4.44, 7.17], [-7.4, -4.44, 9.27], [-0.0, -0.0, 9.29], [-5.92, -2.96, 11.37], [-7.4, -4.44, 11.38], [-7.4, -4.44, 13.47], [-2.96, -2.96, 13.47], [0.0, 0.0, 15.56], [-7.4, -4.44, 15.56], [-7.4, -4.44, 17.65], [-2.96, -0.0, 17.65], [-8.88, -5.92, 19.76], [-7.4, -4.44, 19.72], [-7.4, -4.44, 21.86], [-8.87, -5.91, 21.82], [-2.96, -5.91, 24.02], [-7.39, -4.44, 23.95], [-0.45, -0.42, 46.59], [-5.44, -2.58, 46.58], [-5.91, -1.5, 46.58], [-4.43, -4.46, 45.18], [-6.49, -3.71, 43.67], [-8.29, -5.21, 43.65], [-7.39, -4.46, 43.64], [-2.94, -1.5, 43.84], [-3.83, -2.27, 43.82], [-2.06, -0.74, 43.81], [-5.9, -1.51, 42.27], [-3.6, -0.54, 40.84], [-2.28, -2.48, 40.84], [-2.94, -1.51, 40.81], [-4.43, -4.48, 40.84], [-3.76, -5.44, 40.8], [-5.09, -3.51, 40.81], [-7.39, -4.47, 39.36], [-3.77, -3.5, 37.93], [-5.1, -5.43, 37.92], [-4.44, -4.47, 37.89], [-5.89, -1.52, 37.92], [-6.56, -2.48, 37.9], [-5.23, -0.55, 37.89], [-2.94, -1.51, 36.46], [-0.64, -0.54, 35.02], [-5.24, -2.48, 35.02], [-5.9, -1.51, 34.99], [-7.39, -4.48, 35.02], [-6.72, -5.44, 34.98], [-2.13, -3.51, 34.99], [-4.43, -4.47, 33.55], [-6.73, -3.5, 32.11], [-8.06, -5.43, 32.1], [-7.4, -4.47, 32.07], [-2.93, -1.52, 32.1], [-3.6, -2.48, 32.08], [-2.27, -0.55, 32.08], [-5.91, -1.51, 30.7], [-3.89, -0.8, 28.97], [-2.02, -2.2, 28.99], [-2.95, -1.5, 28.97], [-4.43, -4.47, 29.33], [-3.49, -5.16, 29.31], [-5.37, -3.77, 29.31], [-7.39, -4.45, 27.82], [-5.93, -1.48, 26.42], [-6.09, -2.64, 26.38], [-5.75, -0.32, 26.37]], "relaxed_positions_A": [[-5.92, -2.96, 7.18], [-4.44, -1.48, 7.17], [-4.44, -1.48, 9.27], [-5.92, -2.96, 9.29], [-2.96, -0.0, 11.37], [-4.44, -1.48, 11.38], [-4.44, -1.48, 13.47], [-5.92, 0.0, 13.47], [-5.92, -2.96, 15.56], [-4.44, -1.48, 15.56], [-4.44, -1.48, 17.65], [-2.96, -2.96, 17.65], [-5.92, -2.96, 19.75], [-4.44, -1.48, 19.75], [-4.45, -1.48, 21.86], [-5.93, -2.97, 21.86], [-5.9, -2.96, 24.0], [-4.42, -1.47, 23.93], [-2.96, -2.96, 7.18], [-1.48, -1.48, 7.17], [-1.48, -1.48, 9.27], [-2.96, -2.96, 9.29], [-0.0, -0.0, 11.37], [-1.48, -1.48, 11.38], [-1.48, -1.48, 13.47], [-2.96, 0.0, 13.47], [-2.96, -2.96, 15.56], [-1.48, -1.48, 15.56], [-1.48, -1.48, 17.65], [-5.92, -2.96, 17.65], [-2.96, -2.96, 19.75], [-1.48, -1.48, 19.75], [-1.47, -1.48, 21.86], [-2.95, -2.97, 21.84], [-2.97, -2.95, 23.9], [-1.5, -1.49, 23.93], [-2.96, -0.0, 7.18], [-4.44, -4.44, 7.17], [-4.44, -4.44, 9.27], [-2.96, -0.0, 9.29], [-2.96, -2.96, 11.37], [-4.44, -4.44, 11.38], [-4.44, -4.44, 13.47], [-5.92, -2.96, 13.47], [-2.96, 0.0, 15.56], [-4.44, -4.44, 15.56], [-4.44, -4.44, 17.65], [0.0, 0.0, 17.65], [-2.96, 0.0, 19.75], [-4.44, -4.44, 19.75], [-4.44, -4.44, 21.86], [-5.93, -5.91, 21.84], [-2.94, -0.01, 23.9], [-4.44, -4.44, 23.95], [-0.0, -0.0, 7.18], [-7.4, -4.44, 7.17], [-7.4, -4.44, 9.27], [-0.0, -0.0, 9.29], [-5.92, -2.96, 11.37], [-7.4, -4.44, 11.38], [-7.4, -4.44, 13.47], [-2.96, -2.96, 13.47], [0.0, 0.0, 15.56], [-7.4, -4.44, 15.56], [-7.4, -4.44, 17.65], [-2.96, 0.0, 17.65], [-8.88, -5.92, 19.75], [-7.4, -4.44, 19.75], [-7.4, -4.44, 21.85], [-8.87, -5.91, 21.86], [-2.98, -5.92, 24.0], [-7.4, -4.44, 24.14], [-0.46, -0.39, 46.15], [-5.45, -2.55, 46.14], [-5.92, -1.47, 46.13], [-4.44, -4.43, 44.74], [-6.5, -3.68, 43.22], [-8.3, -5.18, 43.2], [-7.4, -4.43, 43.19], [-2.95, -1.47, 43.39], [-3.83, -2.24, 43.38], [-2.07, -0.7, 43.37], [-5.91, -1.48, 41.83], [-3.61, -0.51, 40.39], [-2.29, -2.45, 40.39], [-2.95, -1.48, 40.37], [-4.44, -4.45, 40.39], [-3.77, -5.41, 40.36], [-5.1, -3.48, 40.37], [-7.4, -4.44, 38.92], [-3.78, -3.47, 37.48], [-5.11, -5.4, 37.47], [-4.45, -4.43, 37.44], [-5.9, -1.49, 37.47], [-6.57, -2.45, 37.45], [-5.24, -0.52, 37.45], [-2.95, -1.48, 36.01], [-0.65, -0.51, 34.57], [-5.25, -2.45, 34.57], [-5.91, -1.48, 34.55], [-7.4, -4.45, 34.57], [-6.73, -5.41, 34.54], [-2.14, -3.48, 34.55], [-4.44, -4.44, 33.1], [-6.74, -3.47, 31.66], [-8.07, -5.4, 31.65], [-7.4, -4.43, 31.62], [-2.94, -1.49, 31.66], [-3.61, -2.45, 31.64], [-2.28, -0.52, 31.63], [-5.91, -1.48, 30.2], [-3.87, -0.75, 28.56], [-2.04, -2.22, 28.57], [-2.95, -1.49, 28.55], [-4.44, -4.45, 28.99], [-3.46, -5.09, 28.98], [-5.41, -3.8, 28.99], [-7.39, -4.44, 27.26], [-5.92, -1.48, 26.35], [-5.85, -2.65, 26.31], [-5.98, -0.31, 26.31]], "largest_force_eV_per_A": 0.018}, "notes_on_the_results": {"warnings": ["In the slab of SrN₆, the elements' potentials have shifted from the bulk's by amounts that differ by 0.35 eV, and their mean places its edges.", "SrN₆'s bare levels, and so the dipole, are those of its partly filled plane, and may be far from a real surface's. So may the line-up, where the crystals hardly bond.", "In the joined cell, through much of the slab of SrN₆, some distances between neighbours have changed by about 0.3 Å beyond any strain, so it may no longer have the structure that is named."]}, "run_times": ["structure search with the learned potential PET-MAD and D3 (121 atoms): 391 s on 16 vCPUs (AMD EPYC).", "r²SCAN+rVV10 potentials and edges of a bulk crystal in our DFT code, 2 runs (2 to 14 atoms): 6 to 7 s each on 16 vCPUs (AMD EPYC, Intel Xeon).", "HSE06 band edges of a bulk crystal in our DFT code, 2 runs (2 to 14 atoms): 4 to 13 s each on 16 vCPUs (AMD EPYC).", "r²SCAN+rVV10 relaxation of a slab in our DFT code, 6 runs (49 to 121 atoms): 34 to 1,701 s each on 16 vCPUs (AMD EPYC, Intel Xeon).", "r²SCAN+rVV10 single point of a slab in our DFT code, 5 runs (49 to 121 atoms): 17 to 124 s each on 16 vCPUs (AMD EPYC, Intel Xeon)."]}